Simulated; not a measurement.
{"series": "Wet etching by HO₂⁻, keeping its O–O bond, with 3 further water molecules: Si–OSi(OH)₃, with OH or CH₃ on the centre", "what_changes": "the number of CH₃ groups on the centre", "about": "These values are gathered from the members' own records, and the series may have further members that aren't given here. A pair of members is compared in the methods that have both. The methods disagree on it if two put it in opposite orders, each by more than any stated margin, and it's otherwise too close to tell if one is within that margin. Signs are counted likewise. A percentage is null where the mean size is within the margin. Agreement between methods doesn't show that they're right.", "quantities": [{"quantity": "the free-energy barrier at 25 °C, in kJ/mol, as the largest rise from the separate reactants, their complex or an intermediate", "methods_and_checks": ["Each cluster is a free molecule, whose name gives the bond that breaks after a dash, or as atoms 1 and 2 of its SMILES, and one step's rate isn't a film's etch rate. The functionals' values are def2-TZVPD single points by PySCF 2.15.1, in SMD water unless another continuum is named, on B3LYP-D4's structures, which a learned potential proposed, and with B3LYP-D4's vibrations. Any CCSD(T) is Psi4 1.11's DLPNO, with MP2's correction to the basis limit and ωB97M-V's solvation. The separate reactants are the cluster alone, and the etchant with its waters, each at 1 mol/L but for water, which is pure. Every method's barrier is along the path whose top is the lowest found by ωB97M-V, though it may start from a minimum beside that path, and every method's highest free energy is on that same path, which needn't be the lowest by the other methods. These calculations missed their check against measurements. ωB97M-V's barriers are 13 kJ/mol (17%) off on average for molecules in water, and order 49 of 53 clearly different pairs rightly, but its differences are about as far off as the measured ones are large. Against films' etch rates it's 27 kJ/mol (30%) off for Si, Ge and their compounds, and 44 (54%) too low for metals' oxides. It orders only 24 of 35 clear pairs of films rightly, and wrongly makes nitride faster than silica in dilute HF, and Ge slower than Si in H₂O₂."], "members": [{"member": "Si(OH)₃–OSi(OH)₃", "note": "Associative.", "ωB97M-V": 58.7, "PBE0-D3(BJ)": 64.6, "r²SCAN-D4": 59.2, "LC-ωPBE-D3(BJ)": 63.1, "ωB97M-V in C-PCM": 58.4}, {"member": "Si(CH₃)(OH)₂–OSi(OH)₃", "note": "Associative.", "ωB97M-V": 69.9, "PBE0-D3(BJ)": 75.8, "r²SCAN-D4": 70.7, "LC-ωPBE-D3(BJ)": 73.5, "ωB97M-V in C-PCM": 73.1}, {"member": "Si(CH₃)₂(OH)–OSi(OH)₃", "note": "Associative.", "ωB97M-V": 61.9, "PBE0-D3(BJ)": 73.3, "r²SCAN-D4": 70.2, "LC-ωPBE-D3(BJ)": 68.2, "ωB97M-V in C-PCM": 67.8}, {"member": "Si(CH₃)₃–OSi(OH)₃", "note": "Associative.", "ωB97M-V": 73.7, "PBE0-D3(BJ)": 87.2, "r²SCAN-D4": 82.0, "LC-ωPBE-D3(BJ)": 84.2, "ωB97M-V in C-PCM": 76.7}], "agreement": {"margin": 4.0, "all methods": {"on_each_member's_sign": {"agree": 4, "disagree": 0}, "on_each_pair's_order": {"agree": 3, "disagree": 0, "too_close_to_tell": 3}}, "PBE0-D3(BJ) against ωB97M-V": {"on_each_member's_sign": {"agree": 4, "disagree": 0}, "on_each_pair's_order": {"agree": 3, "disagree": 0, "too_close_to_tell": 3}, "mean_difference": 9.17, "mean_absolute_difference_as_percent_of_the_mean_size": 13.9, "mean_absolute_difference_in_changes_between_members_as_percent_of_their_mean_size": 53.4}, "r²SCAN-D4 against ωB97M-V": {"on_each_member's_sign": {"agree": 4, "disagree": 0}, "on_each_pair's_order": {"agree": 3, "disagree": 0, "too_close_to_tell": 3}, "mean_difference": 4.47, "mean_absolute_difference_as_percent_of_the_mean_size": 6.8, "mean_absolute_difference_in_changes_between_members_as_percent_of_their_mean_size": 58.3}, "LC-ωPBE-D3(BJ) against ωB97M-V": {"on_each_member's_sign": {"agree": 4, "disagree": 0}, "on_each_pair's_order": {"agree": 4, "disagree": 0, "too_close_to_tell": 2}, "mean_difference": 6.2, "mean_absolute_difference_as_percent_of_the_mean_size": 9.4, "mean_absolute_difference_in_changes_between_members_as_percent_of_their_mean_size": 42.6}, "ωB97M-V in C-PCM against ωB97M-V": {"on_each_member's_sign": {"agree": 4, "disagree": 0}, "on_each_pair's_order": {"agree": 4, "disagree": 0, "too_close_to_tell": 2}, "mean_difference": 2.95, "mean_absolute_difference_as_percent_of_the_mean_size": 4.7, "mean_absolute_difference_in_changes_between_members_as_percent_of_their_mean_size": 35.5}}}, {"quantity": "the path's highest free energy above the separate reactants at 25 °C, in kJ/mol", "methods_and_checks": ["Each cluster is a free molecule, whose name gives the bond that breaks after a dash, or as atoms 1 and 2 of its SMILES, and one step's rate isn't a film's etch rate. The functionals' values are def2-TZVPD single points by PySCF 2.15.1, in SMD water unless another continuum is named, on B3LYP-D4's structures, which a learned potential proposed, and with B3LYP-D4's vibrations. Any CCSD(T) is Psi4 1.11's DLPNO, with MP2's correction to the basis limit and ωB97M-V's solvation. The separate reactants are the cluster alone, and the etchant with its waters, each at 1 mol/L but for water, which is pure. Every method's barrier is along the path whose top is the lowest found by ωB97M-V, though it may start from a minimum beside that path, and every method's highest free energy is on that same path, which needn't be the lowest by the other methods. These calculations missed their check against measurements. ωB97M-V's barriers are 13 kJ/mol (17%) off on average for molecules in water, and order 49 of 53 clearly different pairs rightly, but its differences are about as far off as the measured ones are large. Against films' etch rates it's 27 kJ/mol (30%) off for Si, Ge and their compounds, and 44 (54%) too low for metals' oxides. It orders only 24 of 35 clear pairs of films rightly, and wrongly makes nitride faster than silica in dilute HF, and Ge slower than Si in H₂O₂."], "members": [{"member": "Si(OH)₃–OSi(OH)₃", "ωB97M-V": 48.6, "PBE0-D3(BJ)": 45.8, "r²SCAN-D4": 38.1, "LC-ωPBE-D3(BJ)": 56.9, "ωB97M-V in C-PCM": 40.0}, {"member": "Si(CH₃)(OH)₂–OSi(OH)₃", "ωB97M-V": 63.8, "PBE0-D3(BJ)": 62.8, "r²SCAN-D4": 53.7, "LC-ωPBE-D3(BJ)": 72.9, "ωB97M-V in C-PCM": 59.0}, {"member": "Si(CH₃)₂(OH)–OSi(OH)₃", "ωB97M-V": 56.0, "PBE0-D3(BJ)": 62.4, "r²SCAN-D4": 54.8, "LC-ωPBE-D3(BJ)": 67.0, "ωB97M-V in C-PCM": 51.0}, {"member": "Si(CH₃)₃–OSi(OH)₃", "ωB97M-V": 72.4, "PBE0-D3(BJ)": 81.3, "r²SCAN-D4": 73.6, "LC-ωPBE-D3(BJ)": 84.2, "ωB97M-V in C-PCM": 73.5}], "agreement": {"margin": 4.0, "all methods": {"on_each_member's_sign": {"agree": 4, "disagree": 0}, "on_each_pair's_order": {"agree": 5, "disagree": 0, "too_close_to_tell": 1}}, "PBE0-D3(BJ) against ωB97M-V": {"on_each_member's_sign": {"agree": 4, "disagree": 0}, "on_each_pair's_order": {"agree": 5, "disagree": 0, "too_close_to_tell": 1}, "mean_difference": 2.87, "mean_absolute_difference_as_percent_of_the_mean_size": 7.9, "mean_absolute_difference_in_changes_between_members_as_percent_of_their_mean_size": 53.7}, "r²SCAN-D4 against ωB97M-V": {"on_each_member's_sign": {"agree": 4, "disagree": 0}, "on_each_pair's_order": {"agree": 5, "disagree": 0, "too_close_to_tell": 1}, "mean_difference": -5.15, "mean_absolute_difference_as_percent_of_the_mean_size": 9.6, "mean_absolute_difference_in_changes_between_members_as_percent_of_their_mean_size": 55.6}, "LC-ωPBE-D3(BJ) against ωB97M-V": {"on_each_member's_sign": {"agree": 4, "disagree": 0}, "on_each_pair's_order": {"agree": 6, "disagree": 0}, "mean_difference": 10.1, "mean_absolute_difference_as_percent_of_the_mean_size": 16.7, "mean_absolute_difference_in_changes_between_members_as_percent_of_their_mean_size": 15.7}, "ωB97M-V in C-PCM against ωB97M-V": {"on_each_member's_sign": {"agree": 4, "disagree": 0}, "on_each_pair's_order": {"agree": 6, "disagree": 0}, "mean_difference": -4.33, "mean_absolute_difference_as_percent_of_the_mean_size": 8.1, "mean_absolute_difference_in_changes_between_members_as_percent_of_their_mean_size": 37.0}}}]}